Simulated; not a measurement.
{"reaction": "MoCl4 + GeH4 → MoHCl3 + GeH3Cl", "what": "Exchange of ligands in the gas: Cl on Mo changes places with H on the Ge of GeH4.", "about": "One reaction of two uncharged molecules in the gas. The first is a precursor for atomic layer or chemical vapour deposition, a fragment of one or the product of its earlier exchanges, and the other a co-reactant, etchant, by-product or radical that it may meet. Such reactions run where doses overlap, and are only analogues of those on a surface. The reaction was listed by rule, so the same pair may react faster in another way, and its molecules may never have been made. Each is taken as a monomer, though some, such as BH3 and many of Al's, dimerise. Formulas show which atoms are joined, and no multiple bonds.", "method": {"program": "PySCF 2.15.1, in Gaussian basis sets with density fitting. Elements beyond Kr have scalar-relativistic core potentials, and lighter ones no relativity.", "search": "The learned potential OrbMol-v2 searched each molecule's shapes, conformers and spins. It sought the path from random guesses with the bonds half made, and by drawing the free molecules together, and followed each saddle down on both sides. Isomers of one complex are taken to interconvert freely.", "structures": "The lowest few forms of each molecule and the lowest path's saddles were relaxed in ωB97X-D3(BJ), in def2-TZVP with def2-SVP on C and H. So were that path's intermediates, and the reactants' complex and the deepest one where the potential binds them by over 34 kJ/mol, in one whole spin. That functional also gave the harmonic vibrations (by finite differences), the dipoles, the Mayer bond orders and the Hirshfeld charges, whose free atoms are spherical, spin-restricted Hartree–Fock ones.", "energies": "Single points on those structures in def2-TZVPD, with no counterpoise correction. ωB97M-V is the main method, and each molecule has the spin that is lowest in it. Open shells are unrestricted, and so is a singlet saddle, pair's complex or molecule with a partly filled d shell, where ωB97X-D3(BJ) finds that lower. Those states were tested for stability only in that functional, from which the others start. The d⁰ molecules of Cr, Ru and Os were tested too, unless a doubt says otherwise, but are taken as open shells only where all four functionals prefer that by 8 kJ/mol or more, since exact exchange favours it. Other singlet molecules are restricted and untested. r²SCAN has no exact exchange, and usually puts barriers too low. Spin–orbit coupling is left out, but for the levels of free O, OH and halogen atoms, which are from separate first-order PBE0 runs in our DFT code.", "CCSD(T)": "On restricted Hartree–Fock orbitals with a frozen core, in def2-TZVPP, plus MP2's change on going to def2-QZVPP. It isn't extrapolated to a complete basis. Transition metals' outer s and p shells, and the d shells of Ga to Br and In to I, are correlated in these valence bases with no counterpoise correction, which overbinds their saddles and complexes (by up to 26 kJ/mol, or 39%, in a few tests in MP2).", "thermal_terms": "Ideal gases at 1 bar, of rigid rotors with unscaled harmonic vibrations, each in one conformer. The entropy of modes under about 100 cm⁻¹ is damped by Grimme's formula. All the methods share these terms.", "rates": "Transition-state theory from the free reactants over each saddle, with Eckart's tunnelling. That is in series with their meeting, as hard spheres 5 Å across, and with the products' parting, by detailed balance with such a meeting (or for a single product, with its falling apart at kT/h). They're forward rates, in the limit of high pressure, with any complex in a steady state. An error of 10 kJ/mol changes one eightfold at 300 °C. The shared entropies' error can be tenfold too, and isn't in the spread."}, "known_errors": ["Against measurements on small molecules, ωB97M-V missed three of our five marks. Its reaction enthalpies are off by 7 kJ/mol on average (8%) in 27 cases with no transition metal, which passed, and by 20 (24%) in 14 with one, which missed. Its 16 rates of abstraction are off threefold on average, which passed. Its 12 other rates are off twentyfold, and their changes between like cases by 106%, which missed. The worst are its only two of transition metals: Ti(NMe2)4 with NH3 is ten million times too slow, for no known reason, and Fe(CO)4 with H2, which changes spin, 20,000 times too fast. Its 20 activation energies are off by 7 kJ/mol (42%), which missed. In that order CCSD(T), which lacks that Ti case, is off by 6%, 16%, elevenfold, eightfold and 21%. Four more cases have no calculated rate. Nearly all the rates are of silanes and germanes, and none is of Mo, W, Ru, Rh or Ir, nor of an exchange between centres, a silylation, an addition to an oxo or a transfer of O.", "In 47 random cases with a rate, most of them small, a separate search from other random starts gave one over ten times higher in 1 (2%), by 300,000 times, and over ten times lower in 2.", "DFT refines only the potential's lowest saddle for a stage, unless that fails. "], "molecules": {"MoCl4": {"spin": "triplet", "other_spins_over_it_kJ_mol": {"singlet, as one determinant that mixes spins (⟨S²⟩ is 1.00 in ωB97M-V), so the pure spin's gap can be twice this": {"ωB97M-V": 33.9, "PW6B95-D3(BJ)": 32.3, "PBE0-D3(BJ)": 35.2, "r²SCAN-D4": 42.2}}, "reacting_bonds": ["Mo–Cl 2.22 Å, order 1.12"], "charges_e": ["Mo +0.61"], "dipole_D": 0.01, "symmetry_number": 12}, "GeH4": {"spin": "singlet", "reacting_bonds": ["Ge–H 1.53 Å, order 0.96"], "charges_e": ["Ge +0.24"], "dipole_D": 0.0, "symmetry_number": 12}, "MoHCl3": {"spin": "triplet", "other_spins_over_it_kJ_mol": {"singlet, as one determinant that mixes spins (⟨S²⟩ is 1.00 in ωB97M-V), so the pure spin's gap can be twice this": {"ωB97M-V": 38.6, "PW6B95-D3(BJ)": 35.0, "PBE0-D3(BJ)": 37.9, "r²SCAN-D4": 42.8}}, "reacting_bonds": ["Mo–H 1.65 Å, order 0.98"], "charges_e": ["Mo +0.57"], "dipole_D": 0.32, "symmetry_number": 3}, "GeH3Cl": {"spin": "singlet", "reacting_bonds": ["Ge–Cl 2.15 Å, order 1.01"], "charges_e": ["Ge +0.33"], "dipole_D": 2.04, "symmetry_number": 3}}, "reaction_enthalpy_at_298_K_kJ_mol": {"ωB97M-V": 32.6, "PW6B95-D3(BJ)": 43.3, "PBE0-D3(BJ)": 41.3, "r²SCAN-D4": 48.6, "CCSD(T)": 38.0, "range": "16.0 kJ/mol, 39% of their mean size", "signs": "agree"}, "of_which_zero_point_kJ_mol": 1.0, "reaction_entropy_at_298_K_J_mol_K": 27.3, "ωB97M-V_reaction_free_energy_at_1_bar_kJ_mol": {"100 °C": 22.0, "200 °C": 18.7, "300 °C": 15.3, "400 °C": 11.7}, "paths": [{"whole_spin": "triplet", "tries": 192, "path": "The lowest found. A lower one may exist.", "stages": [{"saddle_between": "the reactants' complex and the products' complex, by descents in DFT", "imaginary_mode_cm-1": "227i", "enthalpy_over_the_free_reactants_at_298_K_kJ_mol": {"ωB97M-V": 103.8, "PW6B95-D3(BJ)": 98.5, "PBE0-D3(BJ)": 96.6, "r²SCAN-D4": 101.7, "CCSD(T)": 103.8, "range": "7.2 kJ/mol, 7% of their mean size", "signs": "agree"}, "of_which_zero_point_kJ_mol": 6.2, "entropy_at_298_K_J_mol_K": -137.5, "parting": ["Mo–Cl 2.45 Å, order 0.72", "Ge–H 1.84 Å, order 0.29"], "forming": ["Mo–H 1.71 Å, order 0.65", "Ge–Cl 2.57 Å, order 0.38"], "other_bonds_between_the_two": ["Mo–Ge 2.91 Å, order 0.32"], "charge_on_the_first_reactants_atoms_e": -0.14, "spin_on_them": 1.96, "structure_Å": "Mo 0.00 0.00 0.00; Cl 1.81 0.28 -1.28; Cl -0.09 -1.17 1.92; Cl -0.29 -2.12 -1.21; Cl -0.32 2.06 0.86; Ge -2.56 -1.36 -0.27; H -3.29 -0.35 0.65; H -2.45 -2.68 0.48; H -3.18 -1.38 -1.66; H -1.57 0.14 -0.68"}], "lowest_complexes_found": [{"what": "the products' complex", "enthalpy_over_the_free_reactants_at_298_K_kJ_mol": {"ωB97M-V": 12.7, "PW6B95-D3(BJ)": 22.7, "PBE0-D3(BJ)": 22.2, "r²SCAN-D4": 32.4, "range": "19.7 kJ/mol, 88% of their mean size", "signs": "agree"}, "entropy_at_298_K_J_mol_K": -119.7, "parting": ["Mo–Cl 2.65 Å, order 0.38", "Ge–H 3.52 Å, order 0.00"], "forming": ["Mo–H 1.66 Å, order 0.97", "Ge–Cl 2.20 Å, order 0.83"], "charge_on_the_first_reactants_atoms_e": -0.15, "spin_on_them": 1.99}]}], "rates": {"°C": [100, 200, 300, 400], "log10_rate_constant_cm3_per_molecule_and_s": {"ωB97M-V": [-28.1, -24.9, -22.7, -21.2], "PW6B95-D3(BJ)": [-27.4, -24.3, -22.2, -20.8], "PBE0-D3(BJ)": [-27.1, -24.1, -22.1, -20.6], "r²SCAN-D4": [-27.8, -24.7, -22.5, -21.0], "CCSD(T)": [-28.1, -24.9, -22.7, -21.2], "range": [1.0, 0.8, 0.6, 0.6]}, "ωB97M-V_log10_chance_per_collision": [-18.6, -15.4, -13.3, -11.8], "ωB97M-V_limited_at_300_°C_by": "a saddle", "ωB97M-V_tunnelling_factor_at_the_highest_saddle": [1.0, 1.0, 1.0, 1.0]}, "run_times": ["search over shapes, conformers and spins, with the learned potential OrbMol-v2, 4 runs (5 atoms): 10 to 18 s each on 4 vCPUs (AMD EPYC, Intel Xeon).", "ωB97X-D3(BJ) relaxations and vibrations, and single points in four functionals, in PySCF, 2 runs (5 atoms): 934 to 1,090 s each on 16 vCPUs (AMD EPYC, Intel Xeon).", "ωB97X-D3(BJ) relaxations and vibrations, and single points in four functionals, in PySCF, 2 runs (5 atoms): 24 to 82 s each on 4 vCPUs (AMD EPYC).", "search for a reaction's path, with the learned potential OrbMol-v2, 2 runs (10 atoms): 214 to 347 s each on 16 vCPUs (AMD EPYC).", "ωB97X-D3(BJ) saddle search and vibrations, and single points in four functionals, in PySCF (10 atoms): 4,159 s on 8 vCPUs (AMD EPYC).", "ωB97X-D3(BJ) relaxation of a complex, its vibrations, and single points in four functionals, in PySCF (10 atoms): 2,218 s on 8 vCPUs (AMD EPYC).", "CCSD(T) in a triple-zeta basis, and MP2 in that and a quadruple-zeta one, in PySCF (10 atoms): 14,539 s on 32 vCPUs (AMD EPYC).", "CCSD(T) in a triple-zeta basis, and MP2 in that and a quadruple-zeta one, in PySCF (5 atoms): 1,144 s on 16 vCPUs (Intel Xeon).", "CCSD(T) in a triple-zeta basis, and MP2 in that and a quadruple-zeta one, in PySCF, 2 runs (5 atoms): 41 to 44 s each on 4 vCPUs (AMD EPYC).", "CCSD(T) in a triple-zeta basis, and MP2 in that and a quadruple-zeta one, in PySCF (5 atoms): 897 s on 8 vCPUs (Intel Xeon)."]}